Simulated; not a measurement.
{"formula": "Ba3Zn8Al3", "space_group": "Immm", "property": "Bader charges", "method": {"name": "r²SCAN, with Bader's analysis of the density", "program": "our DFT code", "known_error": "In our tests on over 100 crystals, our DFT code's and VASP's mean charges of an element differed by 0.01 e in the median, and by about 0.3 e at most, in perchlorates, where our DFT code's match a calculation with all the electrons."}, "notes": ["Sites are numbered by element in the order of the structure's list, and are given only where an element's atoms differ by 0.05 e or more.", "A Bader charge is not an oxidation state: in a salt it's usually smaller, and in an alloy it also counts how the atoms share the space.", "Our own script averages the atoms' charges, and gives any maximum of the density on a bond between two like atoms of a non-metal or metalloid to those atoms.", "Electrons between the atoms, as in an electride, count as an atom's unless the density has a maximum there."], "caution": "The crystal's structure or ground state is in some doubt; see the notes after the results.", "structure": {"cell": {"a": 4.328, "b": 11.278, "c": 12.905}, "sites": [["Ba", "2a", 0, 0, 0], ["Ba", "4i", 0, 0, 0.2824], ["Zn", "8l", 0, 0.2941, 0.1164], ["Zn", "8l", 0, 0.3059, 0.3218], ["Al", "2d", 0.5, 0, 0.5], ["Al", "4h", 0, 0.1864, 0.5]], "relaxed_in": "r²SCAN", "starting_structure": "a guess, made by putting other elements into a known structure and scaling its cell"}, "values": {"mean_charges_e": {"Ba": 1.13, "Zn": -0.57, "Al": 0.39}, "charges_of_unlike_sites_e": {"Ba1": 1.18, "Ba2": 1.11, "Zn1": -0.62, "Zn2": -0.52, "Al1": 0.07, "Al2": 0.54}, "mean_basin_volumes_Å3": {"Ba": 28.1, "Zn": 22.2, "Al": 17.8}}, "ground_state": {"method": "r²SCAN", "program": "our DFT code", "energy_above_hull_meV_per_atom": 80, "magnetic_order": "none"}, "notes_on_the_results": {"notes": ["The remaining notes are on the crystal's structure and ground state.", "The crystal's relaxation moved far from the starting structure."]}, "run_times": {"this_property": ["Our DFT code, r²SCAN single point with Bader charges (14 atoms, 288 k-points): 15 s on 16 vCPUs (AMD EPYC)."]}}